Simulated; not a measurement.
{"formula": "CsAlPo2", "space_group": "C2/c", "property": "band gap", "method": {"name": "HSE06, without phonons or spin–orbit coupling, but for the values that name the coupling", "program": "dft", "known_error": "We have no test against measurement on compounds of Po or At, and in our tests on 56 of Tl, Pb or Bi, HSE06 without spin–orbit coupling missed the measured gap by 0.5 eV on average, and was usually too wide."}, "notes": ["HSE06's band edges were sought on its k-mesh, at points where the ground state's bands lie at or near their edges, and where its own levels pointed to a narrower gap. So a place that symmetry doesn't fix is usually taken from those bands, and is only rough.", "The change that spin–orbit coupling makes to the gap is from HSE06 made self-consistent with it.", "In our tests on 16 gaps under 4 eV, HSE06 with the coupling was 0.2 eV narrower than measured on average, and it can be 1 eV narrower in an ionic crystal.", "Coordinates of k are in the reciprocal axes of the conventional cell.", "The remaining notes are on the crystal's structure and ground state.", "Nearly all the compounds of Po from which the hull is built are copies of like elements' compounds, so a missing competing phase is likelier than usual."], "structure": {"cell": {"a": 8.193, "b": 13.46, "c": 6.733, "beta": 115}, "sites": [["Cs", "4e", 0, 0.1308, 0.25], ["Al", "4e", 0, 0.5021, 0.25], ["Po", "8f", 0.1944, 0.3823, 0.1042]], "relaxed_in": "r²SCAN+rVV10", "starting_structure": "a guess, made by putting other elements into another crystal's structure, with its cell estimated from like compounds, by learned potentials and a fit to DFT's volumes"}, "values": {"band_gap_eV": 2.28, "gap_type": "indirect", "valence_top_at": "near k = (0, 0.4, 0)", "conduction_bottom_at": "Γ", "least_direct_gap_eV": 2.39, "least_direct_gap_at": "Γ", "band_gap_with_spin_orbit_eV": 1.86, "gap_type_with_spin_orbit": "direct, or nearly so", "least_direct_gap_with_spin_orbit_eV": 1.86}, "ground_state": {"method": "r²SCAN+rVV10", "program": "dft", "energy_above_hull_meV_per_atom": 0, "band_gap_eV": 1.96, "band_gap_with_spin_orbit_eV": 1.62, "magnetic_order": "none"}, "notes_on_the_results": {"notes": ["At their nearest, the two edges' k-points lie 0.19 Å⁻¹ apart."]}, "run_times": {"this_property": ["HSE06 single point with band energies, 2 runs (8 atoms): 22 s (18 k-points, bands at 2 k-points) and 27 s (36 k-points, bands at 12 k-points) on 16 vCPUs.", "HSE06+SOC single point with band energies (8 atoms, 18 k-points, bands at 2 k-points): 19 min on 16 vCPUs (Intel Xeon).", "Together these used 5.2 vCPU-hours."]}}